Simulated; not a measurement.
{"property": "ideal shear strength", "host": "CoSi", "host_structure": "B20", "load": "shear on (0 0 1) along [1 0 0]", "series": ["Ideal strengths of B20 CoSi", "The ideal strength of B20 crystals in shear on (0 0 1) along [1 0 0]"], "definition": "The crystal's (0 0 1) planes, whose normal is z, are sheared evenly towards [1 0 0], which is x, with its atoms and the other five stresses relaxed. The ideal strength is the first peak of the true stress against the engineering strain, along a path that keeps the cell's periodicity and the symmetry that the load leaves. It is an upper bound for a crystal with no defects, and real ones usually fail far below it.", "method": "r²SCAN, PBEsol and RPBE each relaxed the crystal and followed its own path, in VASP 6.6.1 (a patched build), in a cell of 8 atoms with 1,024 k-points and Methfessel–Paxton smearing of 0.2 eV. All values are from plane waves to 600 eV and the PAW datasets Co_sv_GW and Si. Stresses were corrected for the basis's Pulay stress. An optimiser of ours relaxed whatever the load's symmetry leaves free, until what was left should change the stress by about 1% or 0.02 GPa, though a point, even the peak, can be some 6% high where the crystal is about to give way. The highest point was then nudged, within that symmetry, and relaxed again more tightly. A fall of under 2% or 0.12 GPa isn't counted as a peak. The peak is the highest calculated point, so its strain can be off by half a step, and its stress can be about 2% low. The runs had no spin, and at the highest stress a start from parallel moments found no lower state. r²SCAN's path was tested near its highest stress, and further back if it was unstable there. The test took the phonons by finite displacements (Phonopy), at Γ alone, and long waves in every direction from the elastic constants under that stress. It misses instabilities at other wavevectors, and any that has healed by that strain. Wavevectors are in the conventional cell's reciprocal vectors. There is no spin–orbit coupling, zero-point motion or temperature.", "known_errors": "On the cases calculated so far, the main method missed its check against published measurements, most of them taken from abstracts or at second hand: a crystal's lowest limit in shear differed from the stress at an indenter's first pop-in by 38% (1.9 GPa) at the median of 22 crystals, and was the higher in 12, and the order was right in 83% of the pairs whose measurements differ by over 30%. In a sample of cases, a finer k-mesh with less smearing moved most peaks by under 1%, but several metals' by up to 7%. Where a curve pauses, the mesh can also decide whether that pause counts as the first peak, and so change the value severalfold. Single points in a second code, our DFT code, on the same structures gave most peak stresses within 2%, and all over 1 GPa within 6%. A metal's first slope is less certain than its peak. ", "peak_stress_GPa": {"r2SCAN": 18.8, "PBEsol": 18.0, "RPBE": 16.0}, "agreement": "The methods span 2.8 GPa, or 16% of their mean size.", "strain_at_the_peak_percent": {"r2SCAN": 18.6, "PBEsol": 18.5, "RPBE": 18.5}, "how_the_path_ends": {"r2SCAN, PBEsol and RPBE": "The stress passes through a smooth peak."}, "earlier_instability": "In r²SCAN no tested phonon or long wave is clearly unstable at a strain of 17.5%, where the stress is 99% of its highest.", "peak_stress_over_modulus_under_this_load_r2SCAN": 0.139, "unstrained_crystal": {"space_group": "P2_13 (198)", "conventional_cell_to_which_the_indices_refer": {"r2SCAN": {"a_ang": 4.38}, "PBEsol": {"a_ang": 4.388}, "RPBE": {"a_ang": 4.455}}, "modulus_under_this_load_from_the_elastic_constants_r2SCAN_GPa": 136, "the_same_from_a_parabola_through_the_path's_first_three_points_r2SCAN_GPa": 136, "structure_r2SCAN": {"cell_ang": [[4.38, 0.0, 0.0], [0.0, 4.38, 0.0], [0.0, 0.0, 4.38]], "atoms_ang": ["Co 0.638 0.638 0.638", "Co 1.552 3.742 2.829", "Co 3.742 2.829 1.552", "Co 2.829 1.552 3.742", "Si 3.695 3.695 3.695", "Si 2.875 0.685 1.505", "Si 0.685 1.505 2.875", "Si 1.505 2.875 0.685"]}}, "path_r2SCAN": {"columns": ["strain_percent", "stress_GPa", "energy_meV_per_atom", "volume_change_percent", "strain_along_z_percent", "the_Co–Co_bond_that_stretches_most_ang"], "rows": ["0.0 | 0.0 | 0.0 | 0.0 | 0.0 | 2.695", "1.4 | 1.89 | 0.8 | 0.0 | 0.0 | 2.714", "3.5 | 4.71 | 5.3 | 0.1 | 0.1 | 2.744", "7.0 | 9.22 | 21.3 | 0.3 | 0.2 | 2.798", "10.5 | 13.3 | 47.1 | 0.5 | 0.5 | 2.859", "14.0 | 16.6 | 81.1 | 1.0 | 0.9 | 2.937", "17.5 | 18.7 | 121.1 | 1.5 | 1.3 | 3.032", "18.6 | 18.8 | 134.6 | 1.7 | 1.3 | 3.073", "19.2 | 18.7 | 141.6 | 1.7 | 1.2 | 3.098", "20.1 | 18.5 | 151.6 | 1.9 | 1.2 | 3.135", "21.0 | 17.4 | 160.6 | 1.9 | 0.8 | 3.191"]}, "tests_of_stability_r2SCAN": {"columns": ["strain_percent", "lowest_phonon", "stiffness_of_the_softest_long_wave_GPa"], "rows": ["17.5 | 4.34 THz at Γ | 18.4"]}, "path_PBEsol_strain_percent_and_stress_GPa": "0.0 0.0; 1.4 1.82; 3.5 4.53; 7.0 8.85; 10.5 12.8; 14.0 16.0; 17.5 17.8; 18.5 18.0; 19.2 17.9; 20.1 17.3; 21.0 16.2", "path_RPBE_strain_percent_and_stress_GPa": "0.0 0.0; 1.4 1.62; 3.5 4.03; 7.0 7.88; 10.5 11.3; 14.0 14.2; 17.5 15.9; 18.5 16.0; 19.2 15.9; 20.1 15.5; 21.0 14.6", "at_the_highest_stress_r2SCAN": {"space_group": "P2_1 (4)", "stresses_xx_yy_zz_yz_xz_xy_GPa_tension_positive": [0.01, 0.02, 0.02, 0.0, 18.8, 0.0], "bonds_in_the_cell_with_their_lengths_unstrained_and_here_ang": ["2 Co–Co: 2.69 to 3.07", "2 Si–Si: 2.71 to 3.05", "2 Co–Si: 2.29 to 2.52", "2 Si–Si: 2.71 to 2.91", "2 Co–Co: 2.69 to 2.87", "4 Co–Si: 2.31 to 2.40", "2 Co–Si: 2.40 to 2.48", "14 more sets", "4 Si–Si: 2.71 to 2.58", "2 Co–Co: 2.69 to 2.56", "2 Co–Co: 2.69 to 2.50"], "structure": {"cell_ang": [[4.433, 0.0, 0.0], [0.0, 4.344, 0.0], [0.817, 0.0, 4.437]], "atoms_ang": ["Co 0.840 0.602 0.683", "Co 2.143 3.710 2.927", "Co 4.002 2.774 1.535", "Co 3.516 1.538 3.729", "Si 4.416 3.697 3.706", "Si 3.157 0.678 1.444", "Si 1.243 1.525 2.949", "Si 1.685 2.850 0.775"]}}, "run_times": ["r²SCAN relaxation of the crystal, in VASP (8 atoms): 1,142 s on 32 vCPUs (AMD EPYC).", "r²SCAN relaxations along the path, in VASP, 4 runs (8 atoms): 707 to 1,511 s each on 32 vCPUs (AMD EPYC).", "r²SCAN single point at the peak, and a trial of moments, in VASP (8 atoms): 914 s on 32 vCPUs (AMD EPYC).", "r²SCAN phonons and stiffness of the unstrained crystal, in VASP (32 atoms): 4,836 s on 32 vCPUs (AMD EPYC).", "r²SCAN phonons and stiffness of the strained crystal, in VASP (8 atoms): 6,451 s on 32 vCPUs (AMD EPYC).", "PBEsol relaxation of the crystal, in VASP (8 atoms): 95 s on 32 vCPUs (AMD EPYC).", "PBEsol relaxations along the path, in VASP (8 atoms): 1,416 s on 32 vCPUs (AMD EPYC).", "RPBE relaxation of the crystal, in VASP (8 atoms): 142 s on 32 vCPUs (Intel Xeon).", "RPBE relaxations along the path, in VASP, 2 runs (8 atoms): 737 to 1,262 s each on 32 vCPUs (AMD EPYC)."]}